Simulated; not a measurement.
{"property": "nucleation of a metal on a surface: a small cluster, flat against heaped", "metal": "Ag", "atoms": 6, "substrate": "bare Si(100), with buckled dimers (p(2×2))", "series": ["Ag clusters on bare Si(100), with buckled dimers (p(2×2)), by the number of atoms", "Clusters of 6 atoms on bare Si(100), with buckled dimers (p(2×2)), by the metal", "Clusters of 6 Ag atoms, by the substrate"], "slab": "The slab was cut from the bulk crystal, with 7 atomic layers and an H-capped back. The lowest 2 layers and their H are held. Its cell has 72 atoms. The p(2×2) buckling stands in for the real face's closely related c(4×2).", "method": "Plane-wave PAW DFT, with a dipole correction, a 2×2 k-mesh shifted off Γ and 0.03 eV of Gaussian smearing, from which the energies are extrapolated to none. r²SCAN+rVV10 (cutoff 510 eV) chose the structures. PBEsol (510 eV) and rev-vdW-DF2 (510 eV) relaxed those again wherever they give a value, with no wider search. All are on r²SCAN+rVV10's lattice. HSE06+D3(BJ) (510 eV) gives single points on r²SCAN+rVV10's structures. In the DFT code each final energy had a search for lower electronic states with collinear spins, which doesn't try every magnetic order. There is no spin–orbit, zero-point or thermal term, and no vibrations were calculated. The free atom is in each method's lowest state, which needn't be the real atom's.", "search": "The learned potentials PET-MAD-S v1.6.0 and PET-OMat-S v1.0.0 (with D3) and a third one relaxed 490 random, grown and altered starts, and any that split or came within 4.3 Å of its periodic image was dropped. r²SCAN+rVV10 at 450 eV on a 1×1 k-mesh shifted off Γ began to relax 21 of their low structures, and went on with 4, of which 2 had the full settings. A potential also chose some of the relaxations' steps, but every structure here ends on DFT's own forces (at most 0.06 eV/Å, or 0.08 in the other relaxed methods). In PBEsol the lone adatom is a lower one, at another site or spin than the one that is printed, from a separate search for its diffusion in the same cell. The clusters had no such search, so that is left out of the agreement on the binding's sign.", "definitions": "A cluster is heaped if an atom sits on top of others, or stands over 1.2 Å above one and clearly further from the slab, so an upright one counts. Any other is called flat, and can be tilted, puckered or even three-dimensional. Either may be a saddle. One under which a bond of the slab has parted counts apart, as reacted. Reactions, alloying and defects weren't searched for. But for their difference, the energies are of the lower of flat and heaped, and a positive binding is a gain.", "known_errors": "This method missed our own marks against measurements. In r²SCAN+rVV10, dimers' binding on metals had a median error of 47% (0.09 eV; always guessing the measured median gives 34%), too strong in 6 of 14, with the right sign in 10 of 11 changes over 0.1 eV. Lone atoms' binding, nearly all on metals, had a median error of 26% (0.53 eV; always guessing the measured median gives 15%), too strong in 21 of 26, with the right sign in 48 of 62 changes over 0.1 eV. Whether the flat cluster of six is the lower gave the observed wetting in 50 of 59 pairs, and wrongly said 'wets' in 9 and 'does not wet' in 0, while guessing that metals alone are wetted gets 50. No nitride, silica or passivated face was among these. A search of twice the effort from another seed, on 25 random pairs of this sort, ended over 0.1 eV lower for 8 of 129 structures and as much higher for 1 (by at most 1.2 eV, or 11% of that one's binding against free atoms). It found 6 forms that the first hadn't, and missed 3. With a denser mesh (and a metal one layer thicker) or a wider sheet, the binding per atom of 12 clusters of four against free atoms moved by at most 0.09 eV (2%). Heaped less flat moved by at most 0.11 eV (10% of its mean size), but for one case whose new search missed the lowest heap, by 2.0 eV.", "doubts": ["Some of these results are doubtful; see the notes after them."], "energies_eV": {"heaped less flat, for the whole cluster (positive if flat is lower)": {"r²SCAN+rVV10": 0.88, "PBEsol": 0.56, "rev-vdW-DF2": 0.7, "HSE06+D3(BJ)": 0.99}, "binding per atom, against lone adatoms": {"r²SCAN+rVV10": 0.21, "PBEsol": 0.25, "rev-vdW-DF2": 0.23, "HSE06+D3(BJ)": 0.24}, "binding of the last atom, against a lone adatom": {"r²SCAN+rVV10": 0.35, "PBEsol": 0.37, "rev-vdW-DF2": 0.29}, "energy per atom over the bulk metal": {"r²SCAN+rVV10": 0.18, "PBEsol": 0.17, "rev-vdW-DF2": 0.14}, "binding per atom, against free atoms": {"r²SCAN+rVV10": 2.99, "PBEsol": 2.92, "rev-vdW-DF2": 2.62, "HSE06+D3(BJ)": 2.79}, "binding against two clusters, of 4 and 2 atoms": {"r²SCAN+rVV10": 0.59, "PBEsol": 0.64, "rev-vdW-DF2": 0.42, "HSE06+D3(BJ)": 0.76}, "binding against two clusters, of 3 and 3 atoms": {"r²SCAN+rVV10": 0.57, "PBEsol": 1.16, "rev-vdW-DF2": 0.9}}, "agreement_on_the_sign": {"heaped less flat, for the whole cluster (positive if flat is lower)": "all 4 methods agree", "binding per atom, against lone adatoms": "all 3 methods agree"}, "structures_in_r²SCAN+rVV10": {"surface_cell_ang": [[10.87, 0.0], [0.0, 10.87]], "flat": {"shape": "planar", "raised_atoms": 0, "distances_between_neighbours_ang": [2.75, 2.75, 2.81, 2.81, 2.82, 2.83, 2.85, 2.88, 2.88], "each_atom's_nearest_in_the_slab_ang": ["Si 2.54, Si 2.84", "Si 2.51", "Si 2.51", "Si 2.54, Si 2.84", "Si 2.56, Si 2.59, Si 2.86", "Si 2.57, Si 2.59, Si 2.86"], "heights_over_the_clean_slab's_highest_atom_but_H_ang": [0.82, 1.2, 1.2, 0.82, 1.24, 1.24], "largest_move_of_a_slab_atom_but_H_ang": 0.76, "bader_charge_e": 0.02, "atoms'_Hirshfeld_moments_muB": [0.0, 0.0, 0.0, 0.0, 0.0, 0.0], "moment_of_the_cell_muB": 0.0, "highest_filled_and_lowest_empty_level_on_the_mesh_from_the_vacuum_eV": [-4.83, -4.06], "binding_within_the_cluster_lifted_off_and_frozen_eV": 8.14, "binding_of_that_frozen_cluster_to_the_slab_eV": 9.82, "distance_to_its_periodic_image_ang": 6.0, "atoms_from_its_middle_ang": ["Ag -2.74 -2.53 -0.26", "Ag -1.42 0.00 0.11", "Ag 1.43 0.00 0.11", "Ag 2.74 2.53 -0.26", "Ag -0.02 -2.43 0.15", "Ag 0.02 2.43 0.15"], "nearest_slab_atoms_ang": ["Si 1.86 -1.88 -1.49", "Si -1.87 1.88 -1.49", "Si -4.48 -0.89 -1.15", "Si 4.47 0.89 -1.15", "Si 0.88 4.47 -1.18", "Si -0.89 -4.47 -1.18", "Si -0.07 2.86 -2.67", "Si 0.06 -2.87 -2.67", "Si 2.85 -0.05 -2.61", "Si -2.87 0.05 -2.61"]}, "heaped": {"shape": "three-dimensional", "raised_atoms": 1, "distances_between_neighbours_ang": [2.69, 2.69, 2.7, 2.7, 2.76, 2.76, 3.04, 3.17, 3.41, 3.42], "each_atom's_nearest_in_the_slab_ang": ["Si 2.51, Si 2.69, Si 2.75", "Si 3.96", "Si 2.51, Si 2.68, Si 2.74", "Si 2.53, Si 2.60, Si 2.71", "Si 2.52, Si 2.60, Si 2.71", "Si 2.64, Si 2.64"], "heights_over_the_clean_slab's_highest_atom_but_H_ang": [1.07, 2.47, 1.06, 1.1, 1.09, 0.73], "largest_move_of_a_slab_atom_but_H_ang": 0.76, "bader_charge_e": -0.06, "atoms'_Hirshfeld_moments_muB": [0.0, 0.0, 0.0, 0.0, 0.0, 0.0], "moment_of_the_cell_muB": 0.0, "highest_filled_and_lowest_empty_level_on_the_mesh_from_the_vacuum_eV": [-4.71, -4.16], "binding_within_the_cluster_lifted_off_and_frozen_eV": 7.96, "binding_of_that_frozen_cluster_to_the_slab_eV": 9.11, "distance_to_its_periodic_image_ang": 6.3, "atoms_from_its_middle_ang": ["Ag -1.81 0.34 -0.19", "Ag 0.49 0.48 1.22", "Ag 0.33 -1.82 -0.19", "Ag 0.55 2.79 -0.16", "Ag 2.80 0.56 -0.16", "Ag -2.36 -2.35 -0.52"], "nearest_slab_atoms_ang": ["Si -1.47 2.29 -1.72", "Si 2.29 -1.46 -1.72", "Si 4.98 1.18 -1.26", "Si 1.18 4.98 -1.26", "Si -4.06 -0.53 -1.40", "Si -0.54 -4.05 -1.39", "Si 3.30 0.37 -2.81", "Si 0.36 3.30 -2.81", "Si 0.44 -2.45 -2.86", "Si -2.45 0.44 -2.86"]}}, "states_in_HSE06+D3(BJ)": {"flat": {"moment_of_the_cell_muB": 0.0, "highest_filled_and_lowest_empty_level_on_the_mesh_from_the_vacuum_eV": [-4.88, -3.87]}, "heaped": {"moment_of_the_cell_muB": 0.0, "highest_filled_and_lowest_empty_level_on_the_mesh_from_the_vacuum_eV": [-4.74, -3.98]}, "clean slab": {"band_edges_from_the_vacuum_on_a_2x2_mesh_through_Gamma_eV": [-5.52, -4.79]}, "D3's_part_of_heaped_less_flat_which_can_jump_with_coordination_eV": 0.09}, "lone_adatom": {"binding_against_the_free_atom_eV": {"r²SCAN+rVV10": 2.79, "PBEsol": 2.67, "rev-vdW-DF2": 2.39, "HSE06+D3(BJ)": 2.55}, "in_r²SCAN+rVV10": {"each_atom's_nearest_in_the_slab_ang": ["Si 2.49, Si 2.54"], "heights_over_the_clean_slab's_highest_atom_but_H_ang": [0.83], "largest_move_of_a_slab_atom_but_H_ang": 0.84, "bader_charge_e": 0.03, "atoms'_Hirshfeld_moments_muB": [0.0], "moment_of_the_cell_muB": 1.0, "highest_filled_and_lowest_empty_level_on_the_mesh_from_the_vacuum_eV": [-5.07, -4.59]}}, "free_atom's_unpaired_electrons": {"r²SCAN+rVV10": 1.0, "PBEsol": 1.0, "rev-vdW-DF2": 1.0, "HSE06+D3(BJ)": 1.0}, "bulk_metal_cohesive_energy_eV": {"r²SCAN+rVV10": 3.17, "PBEsol": 3.09, "rev-vdW-DF2": 2.77}, "clean_slab_in_r²SCAN+rVV10": {"band_edges_from_the_vacuum_on_a_2x2_mesh_through_Gamma_eV": [-5.36, -4.98]}, "other_runs": "Those of the lone adatom, the clean slab and the other references are in this pair's record of two atoms, and each smaller cluster's in its own.", "notes_on_the_results": {"doubts": ["Under the lone adatom, a slab atom over 4.5 Å away moved by 0.5 Å, so its energy may include a change of the surface itself.", "The program questioned the state or energy of the lone adatom in HSE06+D3(BJ) (dispersion_reference_change) and the clean slab in HSE06+D3(BJ) (dispersion_reference_change)."]}, "run_times": ["relaxations with a learned potential, and not DFT, 5 runs (78 atoms): 1 to 27 s each on one shared H100.", "search for a cluster's structures on the learned potential PET-MAD-S v1.6.0 (78 atoms): 439 s on 8 vCPUs (AMD EPYC).", "search for a cluster's structures on the learned potential PET-OMat-S v1.0.0 (78 atoms): 301 s on 8 vCPUs (AMD EPYC).", "r²SCAN+rVV10 points of a first look at a cluster, in the DFT code, 7 runs (78 atoms): 48 to 65 s each on 8 vCPUs (AMD EPYC).", "r²SCAN+rVV10 points of a first look at a cluster (first steps chosen on PET-MAD-S v1.6.0, corrected to them), in the DFT code, 8 runs (78 atoms): 59 to 83 s each on 8 vCPUs (AMD EPYC).", "r²SCAN+rVV10 points of a first look at a cluster (first steps chosen on PET-OMat-S v1.0.0, corrected to them), in the DFT code, 6 runs (78 atoms): 54 to 115 s each on 8 vCPUs (AMD EPYC).", "r²SCAN+rVV10 points that relax a cluster (first steps chosen on PET-MAD-S v1.6.0, corrected to them), in the DFT code, 2 runs (78 atoms): 80 to 101 s each on 8 vCPUs (AMD EPYC).", "r²SCAN+rVV10 points that relax a cluster, in the DFT code (78 atoms): 29 s on 8 vCPUs (AMD EPYC).", "r²SCAN+rVV10 points that relax a cluster (first steps chosen on PET-OMat-S v1.0.0, corrected to them), in the DFT code (78 atoms): 87 s on 8 vCPUs (AMD EPYC).", "r²SCAN+rVV10 points that relax a cluster, with the search for lower states (first steps chosen on PET-MAD-S v1.6.0, corrected to them), in the DFT code, 2 runs (78 atoms): 172 to 193 s each on 16 vCPUs (AMD EPYC).", "PBEsol points that relax a cluster, with the search for lower states (first steps chosen on PET-MAD-S v1.6.0, corrected to them), in the DFT code, 2 runs (78 atoms): 105 to 168 s each on 16 vCPUs (AMD EPYC).", "rev-vdW-DF2 points that relax a cluster, with the search for lower states (first steps chosen on PET-MAD-S v1.6.0, corrected to them), in the DFT code, 2 runs (78 atoms): 134 to 258 s each on 16 vCPUs (AMD EPYC).", "HSE06+D3(BJ) single point of a cluster on its slab, with the search for lower states, in the DFT code, 2 runs (78 atoms): 1,262 to 1,413 s each on 32 vCPUs (AMD EPYC 9755).", "r²SCAN+rVV10 single points of a cluster lifted off its slab, with the search for lower states, in the DFT code, 2 runs (6 atoms): 62 to 118 s each on 8 vCPUs (AMD EPYC)."]}